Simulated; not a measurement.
{"formula": "Ba7Pd(BO3)6", "space_group": "R-3", "property": "surface energy and band edges", "of": {"face": "(1 1 -2 0)", "terminations": ["O, with half a plane of O at 0.25 Å, B (out of BO) at 0.37 Å and O at 0.82 Å beneath it as cut", "O, with O (out of BO) at 0.21 Å, half a plane of O at 0.43 Å and B at 0.76 Å beneath it as cut"]}, "method": {"name": "r²SCAN on a slab", "program": "dft"}, "notes": ["The cut isn't flat, but goes round some atoms.", "The cut breaks 15.3 Ba–O (2.64 to 3.03 Å), 1.4 B–O (1.37 Å) and 1.4 Pd–O (2.05 Å) bonds per nm², for the two new faces together.", "The slab's two sides differ, so its energy and stress are their means, and any pair of numbers is in the order of the terminations.", "The slab is bare and stoichiometric. A learned potential (PET-OMat) chose its cut.", "The remaining notes are on the crystal's structure and ground state.", "In our tests on compounds of Rh, Ir, Pd, Pt or Au with oxygen or a halogen, the gap in r²SCAN was typically 30 to 50% narrower than HSE06's, which may itself be too wide."], "caution": "Some of these results are doubtful; see the notes after them.", "values": {"mean_surface_energy_J_per_m2": null, "ionisation_energy_eV": null, "electron_affinity_eV": null}, "structure": {"cell": {"a": 13.068, "c": 9.537}, "sites": [["Ba", "3a", 0, 0, 0], ["Ba", "18f", 0.0365, 0.4678, 0.2994], ["Pd", "3b", 0, 0, 0.5], ["B", "18f", 0.057, 0.1881, 0.2545], ["O", "18f", 0.0096, 0.254, 0.2056], ["O", "18f", 0.0278, 0.1485, 0.3949], ["O", "18f", 0.0345, 0.866, 0.179]], "relaxed_in": "r²SCAN", "starting_structure": "a guess, made by putting other elements into another crystal's structure, and relaxing or resizing it with learned potentials", "slab": {"atoms": 96, "thickness_A": 19.6, "surface_cell": {"a": 8.19, "b": 9.54, "gamma": 67.2}}}, "ground_state": {"method": "r²SCAN", "program": "dft", "energy_above_hull_meV_per_atom": 0, "magnetic_order": "none"}, "notes_on_the_results": {"notes": ["As cut, the slab has an electric field inside, from a polar cut or from charge that passes between its sides, and it wasn't relaxed. Another termination of this face needn't have one. Such a field tilts a slab's levels, and makes its energy depend on its thickness. So its figures are unreliable, and none is given as a value."], "on_the_method": {"known_error": "None applies, since it gives no value."}}, "run_times": {"this_property": ["The learned potential PET-OMat, first guess at the structure, which DFT may not use (32 atoms): 14 s on 4 vCPUs (AMD EPYC).", "The learned potential PET-OMat, screening and relaxations of candidate slabs, 5 runs: from 3.4 min (at most 128 atoms, 1 face) to 25 min (at most 128 atoms, 13 faces) on 16 vCPUs, summing to 48 min.", "r²SCAN single point, 19 runs: from 20 s (64 atoms, 9 k-points, cell with vacuum) to 35 min (192 atoms, 24 k-points, cell with vacuum) on 16 vCPUs, summing to 1.7 h.", "r²SCAN single point, 3 runs (32 atoms): from 15 s (36 k-points) to 51 s (45 k-points) on 4 vCPUs, summing to 81 s.", "r²SCAN relaxation in a fixed cell, 4 runs (4 k-points, cell with vacuum): from 26 s (64 atoms, 8 steps) to 58 s (96 atoms, 7 steps) on 16 vCPUs, summing to 2.5 min.", "r²SCAN single point with band energies, 2 runs (96 atoms, 9 k-points, cell with vacuum): 51 s (bands at 17 k-points) and 4.2 min (bands at 20 k-points) on 16 vCPUs.", "r²SCAN single point with band energies (32 atoms, 3×3×3 k-mesh, bands at 1 k-point): 15 s on 4 vCPUs (Intel Xeon).", "HSE06 single point with band energies (32 atoms, 3×3×3 k-mesh, bands at 2 k-points): 34 s on 16 vCPUs (AMD EPYC).", "HSE06 single point, 2 runs (64 atoms, 4 k-points, cell with vacuum): 1.8 to 2.8 min each on 16 vCPUs (Intel Xeon).", "Together these used 44 vCPU-hours.", "These runs were for 6 cuts of its faces together."]}}